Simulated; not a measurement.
{"formula": "KSO3Cl", "space_group": "Pnma", "property": "Bader charges", "method": {"name": "r²SCAN, with Bader's analysis of the density", "program": "our DFT code", "known_error": "In our tests on over 100 crystals, our DFT code's and VASP's mean charges of an element differed by 0.01 e in the median, and by about 0.3 e at most, in perchlorates, where our DFT code's match a calculation with all the electrons."}, "notes": ["A Bader charge is not an oxidation state: in a salt it's usually smaller, and in an alloy it also counts how the atoms share the space.", "Our own script averages the atoms' charges, and gives any maximum of the density on a bond between two like atoms of a non-metal or metalloid to those atoms.", "The remaining notes are on the crystal's structure and ground state.", "The gap in r²SCAN is typically 20 to 30% too narrow, by our tests."], "values": {"mean_charges_e": {"K": 0.91, "S": 3.6, "Cl": -0.38, "O": -1.38}, "mean_basin_volumes_Å3": {"K": 20.5, "S": 4.8, "Cl": 28.2, "O": 18.2}}, "structure": {"cell": {"a": 8.935, "b": 6.131, "c": 7.896}, "sites": [["K", "4c", 0.1709, 0.25, 0.1212], ["S", "4c", 0.0361, 0.25, 0.699], ["Cl", "4c", 0.2238, 0.25, 0.5315], ["O", "4c", 0.4109, 0.25, 0.9151], ["O", "8d", 0.0593, 0.0514, 0.795]], "relaxed_in": "r²SCAN", "starting_structure": "a guess, made by putting other elements into another crystal's structure, and relaxing or resizing it with learned potentials"}, "ground_state": {"method": "r²SCAN", "program": "our DFT code", "energy_above_hull_meV_per_atom": 0, "magnetic_order": "none"}, "run_times": {"this_property": ["Our DFT code, r²SCAN single point with Bader charges (24 atoms, 96 k-points): 29 s on 16 vCPUs (Intel Xeon)."]}}